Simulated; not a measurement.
{"property": "nucleation of a metal on a surface: a small cluster, flat against heaped", "metal": "Sn", "atoms": 4, "substrate": "Ag(111)", "series": ["Sn clusters on Ag(111), by the number of atoms", "Clusters of 4 atoms on Ag(111), by the metal", "Clusters of 4 Sn atoms, by the substrate"], "slab": "The slab was cut from the bulk crystal, and its lowest 32 atoms are held. Its cell has 64 atoms.", "method": "Plane-wave PAW DFT, with a dipole correction, a 3×3 k-mesh and 0.15 eV of Gaussian smearing, from which the energies are extrapolated to none. r²SCAN+rVV10 (cutoff 450 eV) chose the structures. RPBE (420 eV) and PBEsol (420 eV) relaxed those again wherever they give a value, with no wider search. Each of these has its own lattice constant. In the DFT code each final energy had a search for lower electronic states with collinear spins, which doesn't try every magnetic order. There is no spin–orbit, zero-point or thermal term, and no vibrations were calculated. The free atom is in each method's lowest state, which needn't be the real atom's.", "search": "The learned potentials PET-MAD-S v1.6.0 and PET-OMat-S v1.0.0 (with D3) relaxed 200 random, grown and altered starts, and any that split or came within 4.3 Å of its periodic image was dropped. r²SCAN+rVV10 at 450 eV on a 2×2 k-mesh shifted off Γ began to relax 14 of their low structures, and went on with 6, of which 4 had the full settings. A potential also chose some of the relaxations' steps, but every structure here ends on DFT's own forces (at most 0.06 eV/Å, or 0.08 in the other relaxed methods).", "definitions": "A cluster is heaped if an atom sits on top of others, or stands over 1.2 Å above one and clearly further from the slab, so an upright one counts. Any other is called flat, and can be tilted, puckered or even three-dimensional. Either may be a saddle. One under which a bond of the slab has parted counts apart, as reacted. Reactions, alloying and defects weren't searched for. But for their difference, the energies are of the lower of flat and heaped, and a positive binding is a gain.", "known_errors": "This method missed our own marks against measurements. In r²SCAN+rVV10, dimers' binding on metals had a median error of 47% (0.09 eV; always guessing the measured median gives 34%), too strong in 6 of 14, with the right sign in 10 of 11 changes over 0.1 eV. Lone atoms' binding, nearly all on metals, had a median error of 26% (0.53 eV; always guessing the measured median gives 15%), too strong in 21 of 26, with the right sign in 48 of 62 changes over 0.1 eV. Whether the flat cluster of six is the lower gave the observed wetting in 50 of 59 pairs, and wrongly said 'wets' in 9 and 'does not wet' in 0, while guessing that metals alone are wetted gets 50. No nitride, silica or passivated face was among these. A search of twice the effort from another seed, on 25 random pairs of this sort, ended over 0.1 eV lower for 8 of 129 structures and as much higher for 1 (by at most 1.2 eV, or 11% of that one's binding against free atoms). It found 6 forms that the first hadn't, and missed 3. With a denser mesh (and a metal one layer thicker) or a wider sheet, the binding per atom of 12 clusters of four against free atoms moved by at most 0.09 eV (2%). Heaped less flat moved by at most 0.11 eV (10% of its mean size), but for one case whose new search missed the lowest heap, by 2.0 eV.", "doubts": ["Some of these results are doubtful; see the notes after them."], "energies_eV": {"heaped less flat, for the whole cluster (positive if flat is lower)": {"r²SCAN+rVV10": 0.67, "RPBE": 0.39, "PBEsol": 0.75}, "binding per atom, against lone adatoms": {"r²SCAN+rVV10": 0.62, "RPBE": 0.58, "PBEsol": 0.58}, "binding of the last atom, against a lone adatom": {"r²SCAN+rVV10": 0.78, "RPBE": 0.73, "PBEsol": 0.8}, "binding per atom, against free atoms": {"r²SCAN+rVV10": 3.59, "RPBE": 2.83, "PBEsol": 3.77}, "binding against two clusters, of 2 and 2 atoms": {"r²SCAN+rVV10": 0.99, "RPBE": 0.92, "PBEsol": 0.98}}, "agreement_on_the_sign": {"heaped less flat, for the whole cluster (positive if flat is lower)": "all 3 methods agree", "binding per atom, against lone adatoms": "all 3 methods agree"}, "structures_in_r²SCAN+rVV10": {"surface_cell_ang": [[11.53, 0.0], [5.77, 9.99]], "flat": {"shape": "planar", "raised_atoms": 0, "distances_between_neighbours_ang": [2.99, 2.99, 3.01, 3.01, 3.17], "each_atom's_nearest_in_the_slab_ang": ["Ag 2.88, Ag 2.89, Ag 2.99", "Ag 2.84, Ag 2.92, Ag 2.99", "Ag 2.84, Ag 2.91, Ag 2.99", "Ag 2.85, Ag 2.93, Ag 2.93"], "heights_over_the_clean_slab's_highest_atom_but_H_ang": [2.38, 2.35, 2.35, 2.35], "largest_move_of_a_slab_atom_but_H_ang": 0.07, "bader_charge_e": 0.6, "atoms'_Hirshfeld_moments_muB": [0.0, 0.0, 0.0, 0.0], "moment_of_the_cell_muB": 0.0, "work_function_eV": 4.38, "binding_within_the_cluster_lifted_off_and_frozen_eV": 8.75, "binding_of_that_frozen_cluster_to_the_slab_eV": 5.6, "distance_to_its_periodic_image_ang": 7.5, "atoms_from_its_middle_ang": ["Sn 2.21 1.26 0.02", "Sn -0.78 1.38 -0.01", "Sn 0.79 -1.37 -0.01", "Sn -2.21 -1.27 0.00"], "nearest_slab_atoms_ang": ["Ag -0.71 2.97 -2.36", "Ag 2.21 -2.10 -2.36", "Ag -3.63 -2.09 -2.34", "Ag 3.63 0.41 -2.33", "Ag 2.17 2.94 -2.33", "Ag -0.72 -2.14 -2.37", "Ag -2.21 0.45 -2.37", "Ag 0.69 0.40 -2.42"]}, "heaped": {"shape": "three-dimensional", "raised_atoms": 1, "distances_between_neighbours_ang": [2.91, 2.91, 2.91, 3.22, 3.22, 3.23], "each_atom's_nearest_in_the_slab_ang": ["Ag 2.76, Ag 2.86, Ag 2.86", "Ag 2.76, Ag 2.86, Ag 2.86", "Ag 2.76, Ag 2.86, Ag 2.87", "Ag 4.79"], "heights_over_the_clean_slab's_highest_atom_but_H_ang": [2.29, 2.29, 2.29, 4.53], "largest_move_of_a_slab_atom_but_H_ang": 0.09, "bader_charge_e": 0.44, "atoms'_Hirshfeld_moments_muB": [0.0, 0.0, 0.0, 0.0], "moment_of_the_cell_muB": 0.0, "work_function_eV": 4.38, "binding_within_the_cluster_lifted_off_and_frozen_eV": 7.96, "binding_of_that_frozen_cluster_to_the_slab_eV": 5.72, "distance_to_its_periodic_image_ang": 8.3, "atoms_from_its_middle_ang": ["Sn 0.00 1.86 -0.56", "Sn -1.61 -0.93 -0.56", "Sn 1.61 -0.93 -0.56", "Sn 0.00 0.00 1.68"], "nearest_slab_atoms_ang": ["Ag 0.00 3.40 -2.85", "Ag -2.94 -1.70 -2.85", "Ag 2.94 -1.70 -2.85", "Ag 0.00 -1.72 -2.79", "Ag -1.49 0.86 -2.79", "Ag 1.49 0.86 -2.79"]}}, "lone_adatom": {"binding_against_the_free_atom_eV": {"r²SCAN+rVV10": 2.96, "RPBE": 2.24, "PBEsol": 3.19}, "in_r²SCAN+rVV10": {"each_atom's_nearest_in_the_slab_ang": ["Ag 2.74, Ag 2.74, Ag 2.74"], "heights_over_the_clean_slab's_highest_atom_but_H_ang": [2.12], "largest_move_of_a_slab_atom_but_H_ang": 0.07, "bader_charge_e": 0.33, "atoms'_Hirshfeld_moments_muB": [0.0], "moment_of_the_cell_muB": 0.0, "work_function_eV": 4.49}}, "free_atom's_unpaired_electrons": {"r²SCAN+rVV10": 2.0, "RPBE": 2.0, "PBEsol": 2.0}, "clean_slab_in_r²SCAN+rVV10": {"work_function_eV": 4.53}, "other_runs": "Those of the lone adatom, the clean slab and the other references are in this pair's record of two atoms, and each smaller cluster's in its own.", "notes_on_the_results": {"doubts": ["The program questioned the state or energy of the free atom in PBEsol (fractionally_occupied_shell)."]}, "run_times": ["search for a cluster's structures on the learned potential PET-MAD-S v1.6.0 (68 atoms): 292 s on 8 vCPUs (AMD EPYC).", "search for a cluster's structures on the learned potential PET-OMat-S v1.0.0 (68 atoms): 279 s on 8 vCPUs (AMD EPYC).", "r²SCAN+rVV10 points of a first look at a cluster (first steps chosen on PET-MAD-S v1.6.0, corrected to them), in the DFT code, 7 runs (68 atoms): 17 to 30 s each on one H100.", "r²SCAN+rVV10 points of a first look at a cluster (first steps chosen on PET-OMat-S v1.0.0, corrected to them), in the DFT code, 7 runs (68 atoms): 15 to 31 s each on one H100.", "r²SCAN+rVV10 points that relax a cluster, with the search for lower states (first steps chosen on PET-OMat-S v1.0.0, corrected to them), in the DFT code, 3 runs (68 atoms): 35 to 38 s each on one H100.", "r²SCAN+rVV10 points that relax a cluster, with the search for lower states (first steps chosen on PET-MAD-S v1.6.0, corrected to them), in the DFT code (68 atoms): 38 s on one H100.", "RPBE points that relax a cluster, with the search for lower states (first steps chosen on PET-OMat-S v1.0.0, corrected to them), in the DFT code, 2 runs (68 atoms): 24 to 27 s each on one H100.", "PBEsol points that relax a cluster, with the search for lower states (first steps chosen on PET-OMat-S v1.0.0, corrected to them), in the DFT code, 2 runs (68 atoms): 23 to 31 s each on one H100.", "r²SCAN+rVV10 single points of a cluster lifted off its slab, with the search for lower states, in the DFT code, 2 runs (4 atoms): 12 to 13 s each on one H100."]}